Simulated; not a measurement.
{"formula": "Y5Zn2Te2", "space_group": "Cmcm", "property": "plasma frequency and Fermi velocity", "method": {"name": "r²SCAN+rVV10", "program": "The DFT code and BoltzTraP2 26.3.1", "known_error": "In our tests on 28 metals, its plasma frequencies missed the measured ones by 13% in the median and were mostly too high, most of all in the magnets Fe and FeSn, at 1.7 and 2.6 times the measured."}, "notes": ["BoltzTraP2 interpolated the bands from 952 irreducible k-points. The sums over the Fermi surface are at 300 K, without spin–orbit coupling. The plasma frequency is Drude's, unscreened. All electrons are taken to have one mean free path λ, which isn't calculated. Correlations that make electrons heavier are left out.", "These are the figures of the magnetic order that is given, and can change much with that order.", "The remaining notes are on the crystal's structure and ground state.", "r²SCAN+rVV10 can give a metal moments that are too large, or that the real one lacks, and can choose the wrong order."], "caution": "The crystal's structure or ground state is in some doubt; see the notes after the results.", "structure": {"cell": {"a": 4.017, "b": 15.425, "c": 15.011}, "sites": [["Y", "4c", 0, 0.1044, 0.25], ["Y", "8f", 0, 0.2475, 0.6171], ["Y", "8f", 0, 0.4614, 0.1125], ["Zn", "4c", 0, 0.3069, 0.25], ["Zn", "4c", 0, 0.9115, 0.25], ["Te", "8f", 0, 0.1133, 0.0396]], "relaxed_in": "r²SCAN+rVV10", "starting_structure": "a guess, made by putting other elements into another crystal's structure, and relaxing or resizing it with learned potentials"}, "values": {"plasma_frequency_eV": 1.87, "rms_fermi_velocity_1e5_m_per_s": 2.27, "resistivity_times_mean_free_path_1e-16_ohm_m2": 36.4, "lowest_plasma_frequency_eV": 0.91, "highest_plasma_frequency_eV": 2.78, "resistivity_times_mean_free_path_along_best_axis_1e-16_ohm_m2": 18.2, "resistivity_times_mean_free_path_along_worst_axis_1e-16_ohm_m2": 116, "spin_polarisation_of_current_percent": 22}, "ground_state": {"method": "r²SCAN+rVV10", "program": "dft", "energy_above_hull_meV_per_atom": 0, "magnetic_order": "ferrimagnetic"}, "notes_on_the_results": {"notes": ["The plasma frequency is 2.78 eV along a, 1.40 along b and 0.91 along c, with a root mean square of 1.87.", "The resistivity times λ is 18.2 × 10⁻¹⁶ Ω m² along a, 52.7 along b and 116 along c, with a harmonic mean of 36.4.", "The mean plasma frequency is 1.47 eV for the majority spin and 1.17 eV for the minority spin, which add in squares. In these sums the two spins have 0.32 and 0.35 states per eV and atom, with root-mean-square velocities of 2.56 and 1.96 × 10⁵ m/s. With one relaxation time, the current's spin polarisation is 22%, in favour of the majority spin.", "The remaining notes are on the crystal's structure and ground state.", "Learned potentials relaxed some other structures of this formula and put them higher, and DFT didn't calculate them, so one may still be lower.", "In its magnetic order, a distortion shifts atoms by up to 0.01 Å, which is averaged out in the structure that is given."]}, "run_times": {"this_property": ["r²SCAN+rVV10 single point with band energies, 8 runs (18 atoms, 192 k-points, spin-polarised): from 2.3 min (bands at 148 k-points) to 5.9 min (bands at 476 k-points) on 16 vCPUs (Intel Xeon), summing to 31 min.", "BoltzTraP2, band interpolation and Boltzmann transport, 4 runs (18 atoms): from 5 s (23 bands, 56 irreducible k-points) to 9 s (24 bands, 952 irreducible k-points) on 4 vCPUs (AMD EPYC), summing to 24 s.", "Together these used 8.4 vCPU-hours."]}}